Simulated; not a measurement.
{"film": "amorphous Ga–Zn oxide (Ga:Zn = 1:2)", "defect": "a doubly ionised oxygen vacancy", "series": "Oxygen vacancies in whole cells of amorphous In–Ga–Zn oxides, from film to film", "method": "Plane-wave PAW DFT in our DFT code, at the one k-point (¼, ¼, ¼) and at the film's own fixed lattice. r²SCAN found the structures, with the middle of a smooth cutoff at 330 eV in the searches and then at 540 eV. HSE06, DD-PBE0 and HISS are single points at those structures, at 510 eV. DD-PBE0 has 1/ε∞ = 0.302 of exact exchange, by the film's calculated ε∞, and HISS is a double range-separated hybrid. An even number of electrons was relaxed without spin, and then tested for a lower magnetic state in r²SCAN, but not in the hybrids. \"HSE06, relaxed\" has each structure converged again in HSE06. The search alone was at the k-point (½, ½, ½). A site is named by the metals about its O in the perfect film. A vacancy's site is the O's place that is left over when all O are matched to those by the least movement. The vacancy was relaxed at every O, and again with each near O halfway into it. Further starts came from a learned potential, which relaxed nine hard shakes at every O, and annealed the 16 lowest sites for 16 ps at up to 900 K. The neutral vacancy was relaxed at every O and about the lowest ionised forms, with metals drawn together, but had no anneal of its own, which may raise the level. A neutral form counts only if it keeps its electrons, though one that gives them to the conduction band may lie lower. A minimum or a hop wasn't kept if its atoms that move over 0.5 Å (16 or more, for a neutral form) form a chain across the cell, and so join their own images. A glass can relax for good when it's disturbed. So at low or limiting minima the defect was undone and the film relaxed, and any gain of over 0.05 eV was added back there, and at each minimum that is nearer to that film than to the first. That test can miss a gain, so a low site may still owe some of its depth to one. It can also find a gain that a form hadn't taken, which puts that form too high. A vacancy's O was put back in its own place and in other holes, 24 of them for the lowest sites. Hops between those minima were then tried in rounds, the likeliest to carry the flow first, by nudged elastic bands, and each saddle was converged and relaxed down both sides. It gets the lesser of their gains, and lies no lower than either. A converged elastic band also joins its own ends, at its top, and a low one that failed to was run longer, with twice the images. A band can step over a narrow saddle or a gain, or pass through a minimum or a hop that spans the cell, and so may join its ends too low. A minimum's chain across the cell was counted from the first film. But once the search had ended, up to two refused minima of charge +2 were tested further, if they lay over 0.05 eV under the lowest and had no chain as counted from a film that had relaxed for good. Each was kept if it stayed that low after more tests for a gain, and also after allowing for its change against plain vacancies in a cell four times as large. A gain that those tests found was also added back at any kept minimum that is nearer to its film than to every earlier one. The long-range barrier is the top of the lowest way that was found from a site to its own periodic image, over the cell's lowest site, without the zero-point energy. The diffusivity D is that of one defect in equilibrium on the whole periodic network, as the mean of three axes. The search aims at the lowest way in any direction, so D is often that of one channel, which repeats from cell to cell. Rates are from harmonic transition-state theory with quantum modes and no thermal expansion, times Skodje and Truhlar's tunnelling factor for a parabolic barrier. A prefactor is one saddle's rate divided by exp(−barrier/kT), so it includes the zero-point energy, which the barrier leaves out. Every method's rate has r²SCAN's prefactor, in which any other mode within 15 cm⁻¹ of zero counts as 15. The modes are the whole cell's, at the search's settings. A site's share of the time includes its vibrations' free energy, and a rate from the lowest site counts only for that site's share. Only the sites and saddles that matter most were converged at 540 eV, and have their own hybrids and modes. The rest keep the search's energies, moved as those moved on average, though a hybrid can reorder them by a few tenths of an eV. A linear fit of ours, of the hybrids' energies to interatomic distances, then picked any further minima of charge +2 that a hybrid might put under the lowest, and up to three of those were converged too. One was passed over if it lay in another relaxed film, or if its own or a neighbour's undoing showed a gain in r²SCAN, or by that fit one of over half its depth in a hybrid. No value is the fit's. It also picked saddles to converge, where their assumed heights made a hybrid's way across seem too low or too high. A step's free energy is never taken as lower than that of either end. Where unconverged minima more than halved D in that way, the weightiest were converged too. A missed hop would make D too low, and a missed deeper site too high. A real film also has rarer and deeper sites than one cell, and other defects that trap, so fewer defects should move more slowly there. A formation energy has the Fermi level at the same method's conduction edge, with the atoms at rest, counts O from ½O₂ and H from ½H₂, and has Kumagai and Oba's correction for a charge's images, as the mean over the cell's converged structures at that charge. The level is the Fermi level at which the lowest forms that were found at the two charges tie, wherever they lie in the cell. It's counted from that edge, so one in the gap is negative. D is the vacancy's, as the net flow of O that it carries, and not a tracer's. D at the edge is for the Fermi level at the conduction edge, if the ionised vacancy freely becomes the cell's lowest neutral one, which is assumed not to move. That one's hops would raise it, and a lower neutral form would lower it. It leaves out the charge +1, and the change in vibrations between those two. In, Ga and Zn count as bonded to O within 2.65, 2.35 and 2.5 Å, and to H within 2.45, 2.2 and 2.25. A bond to O is broken or made if it passes that by 0.15 Å on both sides.", "film's_making": "The film is modelled by 7 cubic, periodic and stoichiometric cells of 156 atoms, with no surface and no hydrogen of their own. A learned potential cooled each from a melt, at 30 K/ps from 1,900 to 700 K, at no pressure. Most compositions were cooled more slowly, but those like this one then tend to crystallise. 1 more of this film's cells was dropped for beginning to crystallise. r²SCAN relaxed the cells to zero pressure, though a cube keeps a shear stress of about 1 GPa, and aged them: it put a vacancy (neutral, and +2) or a proton at each O, or a hydride beside each metal atom, relaxed, undid that and relaxed again, and kept any form that was over 0.04 eV lower with no O–O or metal–metal bond. A wider search can still find lower ones. A sputtered or ALD film isn't made so, and its structure may differ.", "known_errors": "An ionised vacancy's change fills much of so small a cell, so one cell's figures are rough. In six cells of different compositions, r²SCAN's search went on with more starts at every O, about 65% more hops and a longer anneal at 1,000 K. That found a lower way across in three, by 0.10 to 0.32 eV, and moved the barrier by 0.13 eV (root mean square; 9%) and D at 300 °C by 0.9 of a decade. In 12 cells the lowest site and the two weightiest saddles were converged again in a cell eight times as large, in r²SCAN at the lower cutoff and with no new search. The heights of 19 saddles moved by 0.27 eV (root mean square; 19% of the mean barrier), and by up to 0.8, while 5 didn't converge. None of those cells was of lowered density. A minimum that is nearer to several relaxed films than to the first takes the greatest of their gains, which may be too much. At the search's own sites every method takes r²SCAN's gain, which the lowest has in about a third of the cells. Some of a site's depth in a hybrid may be a gain of the film's that r²SCAN lacks. The remaining tests were of single hops in such films. At the full cutoff and with opposite finite differences, 12 hops' r²SCAN prefactors moved by 0.08 of a decade (root mean square; 20%), but the harmonic approximation itself wasn't tested. At the same structures, 31 r²SCAN barriers differed in VASP by 0.05 eV (root mean square; 6%). Against the RPA at the same structures, 36 barriers of defects with H were on average 12% lower in r²SCAN, and 7 to 8% in HSE06 and DD-PBE0, while HISS's scattered by 12%. For 24 of bare vacancies, the root mean square difference was 5% in HSE06 and DD-PBE0, 10% in r²SCAN and 14% in HISS.", "lab_check": "We found no measured barrier or rate that is known to be this defect's, so these values are unchecked. Models of films' anneals and transistors' drift that were built on like calculations have missed their tests against measurements.", "cell": {"name": "cell 7", "atoms": "Ga24 Zn48 O84", "side_Å": 12.62, "film's_density_g/cm³": 5.14, "defects_per_cm³": "5e+20"}, "search": "610 relaxations and 630 tried hops gave 571 minima and 312 saddles that were kept. Of those, 8 sites and 11 tops were converged at 540 eV and kept, which in r²SCAN at 300 °C have 94% of the defect's time and 96% of the resistance. The main ones are given.", "lowest_sites": [{"site": "O 122 (Ga2Zn2)", "film's_change": {"furthest_move": "O by 1.38 Å", "move_over_0.5_Å": "9 O, 9 Zn and 1 Ga", "bonds_broken": "6 Zn–O", "bonds_made": "3 Ga–O and 11 Zn–O"}, "over_the_lowest_eV": {"r²SCAN": 0.0, "HSE06": 0.0, "DD-PBE0": 0.0, "HISS": 0.05, "HSE06, relaxed": 0.0}, "share_of_the_defect's_time_in_r²SCAN": {"100 °C": "10%", "400 °C": "2%"}}, {"site": "O 122 (Ga2Zn2)", "film's_change": {"furthest_move": "O by 1.34 Å", "move_over_0.5_Å": "8 O, 8 Zn and 1 Ga", "bonds_broken": "4 Zn–O", "bonds_made": "3 Ga–O and 10 Zn–O"}, "over_the_lowest_eV": {"r²SCAN": 0.02, "HSE06": 0.04, "DD-PBE0": 0.04, "HISS": 0.1, "HSE06, relaxed": 0.04}, "share_of_the_defect's_time_in_r²SCAN": {"100 °C": "12%", "400 °C": "3%"}}, {"site": "O 89 (GaZn3)", "film's_change": {"furthest_move": "Zn by 1.15 Å", "move_over_0.5_Å": "1 Zn and 4 O", "bonds_broken": "2 Zn–O", "bonds_made": "5 Zn–O"}, "over_the_lowest_eV": {"r²SCAN": 0.14, "HSE06": 0.19, "DD-PBE0": 0.21, "HISS": 0.2, "HSE06, relaxed": 0.19}, "share_of_the_defect's_time_in_r²SCAN": {"100 °C": "63%", "400 °C": "79%"}}, {"site": "O 76 (GaZn3)", "film's_change": {"furthest_move": "O by 1.58 Å", "move_over_0.5_Å": "8 O, 5 Zn and 3 Ga", "bonds_broken": "1 Ga–O and 6 Zn–O", "bonds_made": "2 Ga–O and 11 Zn–O"}, "over_the_lowest_eV": {"r²SCAN": 0.21, "HSE06": 0.17, "DD-PBE0": 0.1, "HISS": 0.0, "HSE06, relaxed": 0.16}, "share_of_the_defect's_time_in_r²SCAN": {"100 °C": "0%", "400 °C": "0%"}, "notes": ["The fit picked this site."]}], "lowest_way_across_in_r²SCAN": {"steps": 12, "sites": "O 89 (GaZn3), O 98 (GaZn2), O 109 (GaZn2), O 83 (GaZn3), O 89 (GaZn3)"}, "limiting_steps": [{"step": "the film rearranges about the defect", "top": "a saddle", "sites": ["GaZn3"], "O_moves_Å": 2.12, "film's_change": {"furthest_move": "O by 2.12 Å", "move_over_0.5_Å": "2 O and 4 Zn", "bonds_broken": "4 Zn–O", "bonds_made": "3 Zn–O"}, "moving_O's_metals": "Ga at 1.84 Å (5 O), Zn at 1.88 Å (4 O)", "atoms_within_3.5_Å_of_the_moving_O_xyz": "O 0.00 0.00 0.00; Ga 0.39 -0.61 -1.69; Zn -0.19 1.43 1.21; O 2.00 0.74 -1.68; Zn 2.69 0.63 0.32; O -1.39 -1.10 -2.21; O 1.60 2.26 0.75; O 1.29 -2.23 -1.51; O 0.11 0.45 2.99; Zn 1.38 2.57 -1.13; Zn -1.64 -0.74 2.65; Zn -2.47 0.39 -2.13; O -1.95 2.23 1.62; Zn 2.45 -2.45 -0.06", "imaginary_wavenumber_cm⁻¹": 115, "over_the_lowest_site_eV": {"r²SCAN": 1.45, "HSE06": 1.62, "DD-PBE0": 1.7, "HISS": 1.81, "HSE06, relaxed": 1.62}, "prefactor_from_r²SCAN's_lowest_site_THz": {"100 °C": 15000.0, "200 °C": 14000.0, "300 °C": 13000.0, "400 °C": 12000.0}, "share_of_the_network's_resistance_in_r²SCAN": {"100 °C": "96%", "400 °C": "87%"}, "sets_the_barrier_in": ["r²SCAN"]}, {"step": "the film rearranges about the defect", "top": "a saddle", "sites": ["Zn3", "GaZn3"], "O_moves_Å": 0.83, "film's_change": {"furthest_move": "O by 0.83 Å", "move_over_0.5_Å": "2 O", "bonds_broken": "1 Ga–O and 3 Zn–O", "bonds_made": "3 Zn–O"}, "moving_O's_metals": "Zn at 1.95 Å (5 O), Zn at 1.98 Å (4 O), Zn at 2.02 Å (4 O)", "atoms_within_3.5_Å_of_the_moving_O_xyz": "O 0.00 0.00 0.00; Zn 0.21 -0.71 -1.80; Zn 1.94 -0.07 0.39; Zn -1.99 0.15 0.32; Ga -0.01 2.34 0.70; O 1.77 1.99 -0.06; O -1.43 1.48 1.74; Zn -0.94 -2.62 0.12; O -1.76 -1.66 -1.41; O 2.41 -0.37 -1.58; O 0.31 1.18 -2.84; O -1.57 -1.98 1.88; O -2.68 1.24 -1.29; Zn 2.01 1.50 -2.06; Zn -1.32 2.34 -2.21", "imaginary_wavenumber_cm⁻¹": 108, "over_the_lowest_site_eV": {"r²SCAN": 1.59, "HSE06": 1.75, "DD-PBE0": 1.82, "HISS": 2.0, "HSE06, relaxed": 1.74}, "prefactor_from_r²SCAN's_lowest_site_THz": {"100 °C": 5500.0, "200 °C": 4300.0, "300 °C": 3800.0, "400 °C": 3500.0}, "share_of_the_network's_resistance_in_r²SCAN": {"100 °C": "1%", "400 °C": "2%"}}, {"step": "the film rearranges about the defect", "top": "a saddle", "sites": ["GaZn2", "GaZn3"], "O_moves_Å": 1.49, "film's_change": {"furthest_move": "O by 1.49 Å", "move_over_0.5_Å": "2 O, 3 Zn and 2 Ga", "bonds_broken": "2 Ga–O and 3 Zn–O", "bonds_made": "3 Ga–O and 1 Zn–O"}, "moving_O's_metals": "Zn at 1.94 Å (3 O), Ga at 2.06 Å (5 O), Zn at 2.19 Å (4 O), Ga at 2.34 Å (4 O)", "atoms_within_3.5_Å_of_the_moving_O_xyz": "O 0.00 0.00 0.00; Zn 0.96 1.65 0.35; Ga 1.47 -1.41 -0.26; Zn -1.15 -0.82 1.68; Ga -2.10 0.93 -0.42; O -2.74 -0.37 0.66; Zn -0.25 -0.68 -2.81; O 0.55 -2.19 -2.04; O 2.61 -0.92 1.42; O 0.87 -3.04 0.43; O 2.63 1.76 -0.61; O -1.97 2.54 0.33; O -0.02 -0.32 3.25; O 2.97 -0.75 -1.19; O 1.06 0.59 -3.17", "imaginary_wavenumber_cm⁻¹": 53, "over_the_lowest_site_eV": {"r²SCAN": 1.55, "HSE06": 1.64, "DD-PBE0": 1.7, "HISS": 1.75, "HSE06, relaxed": 1.64}, "prefactor_from_r²SCAN's_lowest_site_THz": {"100 °C": 4400.0, "200 °C": 4300.0, "300 °C": 4200.0, "400 °C": 4200.0}, "share_of_the_network's_resistance_in_r²SCAN": {"100 °C": "1%", "400 °C": "2%"}}, {"step": "O moves into the vacancy", "top": "a saddle", "sites": ["Zn4", "GaZn2"], "O_moves_Å": 1.53, "film's_change": {"furthest_move": "O by 1.53 Å", "move_over_0.5_Å": "2 O and 3 Zn", "bonds_broken": "1 Zn–O", "bonds_made": "3 Zn–O"}, "moving_O's_metals": "Zn at 1.89 Å (3 O), Zn at 1.96 Å (4 O), Zn at 2.17 Å (5 O)", "atoms_within_3.5_Å_of_the_moving_O_xyz": "O 0.00 0.00 0.00; Zn -1.45 -0.99 -0.68; Zn 1.81 -0.70 0.28; Zn 0.28 0.48 2.09; Zn 0.77 1.14 -2.10; O 2.13 1.23 1.15; Zn -0.45 -2.17 1.87; O 1.45 -1.54 2.02; O -1.38 -2.65 0.34; Ga 1.03 2.75 0.71; O -0.24 2.33 1.92; O 0.85 2.84 -1.12; O -0.47 0.16 -3.20; O 2.90 -1.38 -1.04; O -2.89 -0.59 -1.85", "imaginary_wavenumber_cm⁻¹": 106, "over_the_lowest_site_eV": {"r²SCAN": 1.52, "HSE06": 1.58, "DD-PBE0": 1.63, "HISS": 1.67, "HSE06, relaxed": 1.56}, "prefactor_from_r²SCAN's_lowest_site_THz": {"100 °C": 1700.0, "200 °C": 1800.0, "300 °C": 1800.0, "400 °C": 1900.0}, "share_of_the_network's_resistance_in_r²SCAN": {"100 °C": "1%", "400 °C": "1%"}, "sets_the_barrier_in": ["HSE06, relaxed"]}, {"step": "the film rearranges about the defect", "top": "a saddle", "sites": ["GaZn2"], "O_moves_Å": 1.23, "film's_change": {"furthest_move": "O by 1.23 Å", "move_over_0.5_Å": "2 O and 1 Zn", "bonds_broken": "1 Ga–O and 1 Zn–O", "bonds_made": "1 Ga–O and 1 Zn–O"}, "moving_O's_metals": "Zn at 1.84 Å (3 O), Zn at 2.00 Å (4 O), Zn at 2.10 Å (5 O)", "atoms_within_3.5_Å_of_the_moving_O_xyz": "O 0.00 0.00 0.00; Zn -0.41 -1.67 -0.64; Zn 0.17 1.87 -0.69; Zn 0.55 0.43 1.98; Ga 2.59 -0.16 -0.23; Ga -2.33 -0.01 1.34; O 0.14 -1.45 2.32; O 2.03 1.47 -1.24; O -1.35 1.01 2.37; Zn -2.14 0.30 -2.01; O -1.09 1.84 -2.11; O 2.58 0.53 1.53; O -3.15 0.26 -0.25; O 2.51 -2.00 0.40; O -1.78 -1.74 -2.14; O -0.09 3.36 0.55", "imaginary_wavenumber_cm⁻¹": 174, "over_the_lowest_site_eV": {"r²SCAN": 1.4, "HSE06": 1.49, "DD-PBE0": 1.54, "HISS": 1.62, "HSE06, relaxed": 1.49}, "prefactor_from_r²SCAN's_lowest_site_THz": {"100 °C": 620.0, "200 °C": 590.0, "300 °C": 570.0, "400 °C": 560.0}, "share_of_the_network's_resistance_in_r²SCAN": {"100 °C": "0%", "400 °C": "1%"}, "sets_the_barrier_in": ["HISS"]}, {"step": "O moves into the vacancy", "top": "a saddle", "sites": ["GaZn2", "Zn4"], "O_moves_Å": 1.71, "film's_change": {"furthest_move": "O by 1.71 Å", "move_over_0.5_Å": "3 O and 3 Zn", "bonds_broken": "1 Ga–O and 3 Zn–O", "bonds_made": "3 Zn–O"}, "moving_O's_metals": "Zn at 1.88 Å (3 O), Zn at 1.90 Å (4 O), Zn at 2.11 Å (4 O)", "atoms_within_3.5_Å_of_the_moving_O_xyz": "O 0.00 0.00 0.00; Zn -1.41 -0.90 -0.87; Zn 1.84 -0.31 0.36; Zn -0.45 -1.24 1.65; Zn 0.83 1.49 -2.21; O -1.41 -2.38 0.44; O 1.48 -0.93 2.28; O 2.22 1.58 1.16; Zn 0.90 1.07 2.83; O -0.44 0.44 -3.17; Ga 1.03 3.00 0.75; O -0.13 2.53 2.06; O 0.86 3.08 -1.08; O -2.86 -0.34 -1.91", "imaginary_wavenumber_cm⁻¹": 58, "over_the_lowest_site_eV": {"r²SCAN": 1.53, "HSE06": 1.58, "DD-PBE0": 1.6, "HISS": 1.61, "HSE06, relaxed": 1.58}, "prefactor_from_r²SCAN's_lowest_site_THz": {"100 °C": 320.0, "200 °C": 350.0, "300 °C": 370.0, "400 °C": 380.0}, "share_of_the_network's_resistance_in_r²SCAN": {"100 °C": "0%", "400 °C": "0%"}, "sets_the_barrier_in": ["HSE06", "DD-PBE0"]}], "long-range_barrier_eV": {"r²SCAN": 1.45, "HSE06": 1.58, "DD-PBE0": 1.6, "HISS": 1.62, "HSE06, relaxed": 1.56}, "its_range_across_methods": {"eV": 0.17, "percent_of_their_mean": 11}, "that_barrier_plus_the_lowest_site's_formation_energy_eV": {"r²SCAN": 4.08, "HSE06": 4.52, "DD-PBE0": 5.6, "HISS": 5.54, "HSE06, relaxed": 4.55}, "plainly_relaxed_vacancies_over_the_lowest_site_in_r²SCAN_eV": {"least": 0.25, "median": 1.75}, "level_(+2/0)_between_the_lowest_forms,_from_the_conduction_edge_eV": {"r²SCAN": 0.18, "HSE06": -0.05, "DD-PBE0": -0.54, "HISS": -0.38, "HSE06, relaxed": -0.08}, "diffusivity": {"100 °C": {"log10_of_D_in_cm²/s": {"r²SCAN": -18.6, "HSE06": -20.4, "DD-PBE0": -21.1, "HISS": -22.1, "HSE06, relaxed": -20.3}, "range_in_decades": 3.5, "log10_of_D_at_the_edge": {"r²SCAN": -18.6, "HSE06": -21.0, "DD-PBE0": -35.0, "HISS": -31.5, "HSE06, relaxed": -21.9}}, "200 °C": {"log10_of_D_in_cm²/s": {"r²SCAN": -14.8, "HSE06": -16.1, "DD-PBE0": -16.7, "HISS": -17.6, "HSE06, relaxed": -16.1}, "range_in_decades": 2.7, "log10_of_D_at_the_edge": {"r²SCAN": -14.8, "HSE06": -16.4, "DD-PBE0": -27.2, "HISS": -24.6, "HSE06, relaxed": -16.9}}, "300 °C": {"log10_of_D_in_cm²/s": {"r²SCAN": -12.4, "HSE06": -13.4, "DD-PBE0": -13.9, "HISS": -14.6, "HSE06, relaxed": -13.4}, "range_in_decades": 2.2, "log10_of_D_at_the_edge": {"r²SCAN": -12.4}}, "400 °C": {"log10_of_D_in_cm²/s": {"r²SCAN": -10.7, "HSE06": -11.5, "DD-PBE0": -11.9, "HISS": -12.5, "HSE06, relaxed": -11.5}, "range_in_decades": 1.9, "log10_of_D_at_the_edge": {"r²SCAN": -10.7, "HSE06": -11.6, "DD-PBE0": -18.6, "HISS": -16.8, "HSE06, relaxed": -11.7}}}, "Arrhenius_fit_of_D": {"activation_energy_eV": {"r²SCAN": 1.32, "HSE06": 1.47, "DD-PBE0": 1.53, "HISS": 1.58, "HSE06, relaxed": 1.47}, "log10_of_D0_in_cm²/s": {"r²SCAN": -0.8, "HSE06": -0.4, "DD-PBE0": -0.4, "HISS": -0.7, "HSE06, relaxed": -0.5}}, "notes": ["In the search, the defect was undone at 41 minima of charge +2, and gains of up to 0.89 eV were added back at 33 of all 571. Without that, r²SCAN's barrier in the search would be 2.14 eV and not 1.44.", "Of the minima that the fit picked, 2 were converged and kept."], "run_times": ["rough r²SCAN relaxations of a search, in our DFT code, 153 runs (156 atoms): 7 to 37 s each on one H200.", "rough r²SCAN searches for saddles, from guesses or nudged elastic bands, with their descents, in our DFT code, 207 runs (155 atoms): 27 to 142 s each on one H200.", "rough r²SCAN searches for saddles, from guesses or nudged elastic bands, with their descents, in our DFT code, 3 runs (155 atoms): 57 to 88 s each on one H100.", "rough r²SCAN relaxations of a search, in our DFT code (156 atoms): 10 s on one H100.", "rough r²SCAN nudged elastic bands with twice the images, and their saddles and descents, in our DFT code, 5 runs (155 atoms): 31 to 74 s each on one H200.", "rough r²SCAN nudged elastic bands with twice the images, and their saddles and descents, in our DFT code (155 atoms): 68 s on one H100.", "rough r²SCAN relaxations of a search, in our DFT code, 16 runs (156 atoms): 51 to 425 s each on 8 vCPUs (AMD EPYC, Intel Xeon).", "r²SCAN relaxation and single point, in our DFT code, 6 runs (155 atoms): 11 to 13 s each on one H200.", "single points in HSE06, DD-PBE0, HISS, with the search for lower states, in our DFT code, 14 runs (155 atoms): 33 to 41 s each on one H200.", "HSE06 relaxation and single point, in our DFT code, 6 runs (155 atoms): 17 to 19 s each on one H200.", "the whole cell's rough r²SCAN force constants, by finite differences, in our DFT code, 14 runs (155 atoms): 88 to 108 s each on one H200.", "r²SCAN saddle search and single point, in our DFT code, 8 runs (155 atoms): 11 to 16 s each on one H200.", "HSE06 saddle search and single point, in our DFT code, 8 runs (155 atoms): 21 to 28 s each on one H200.", "the molecule O₂ in each method, in our DFT code (2 atoms): 43 s on one H200.", "r²SCAN saddle search and single point, in our DFT code, 3 runs (155 atoms): 178 to 249 s each on 8 vCPUs (AMD EPYC).", "single points in HSE06, DD-PBE0, HISS, with the search for lower states, in our DFT code, 5 runs (155 atoms): 36 to 44 s each on one H100.", "HSE06 saddle search and single point, in our DFT code, 3 runs (155 atoms): 23 to 49 s each on one H100.", "the whole cell's rough r²SCAN force constants, by finite differences, in our DFT code, 5 runs (155 atoms): 109 to 119 s each on one H100.", "r²SCAN relaxation and single point, in our DFT code, 2 runs (155 atoms): 138 to 147 s each on 8 vCPUs (AMD EPYC).", "HSE06 relaxation and single point, in our DFT code, 2 runs (155 atoms): 23 to 29 s each on one H100."]}